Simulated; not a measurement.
{"material": "Pm-3m PrHg(110) on C2/c Y₂SiO₅(20-1)", "family": "metals on semiconductors and insulators", "design": {"substrate": "Y2SiO5", "film": "PrHg", "fit": 1}, "method": "One abrupt interface between two stoichiometric slabs in vacuum, at 0 K, with the film strained to the substrate. Indices are on the axes of each space group's standard setting. Each crystal was relaxed beforehand in r²SCAN+rVV10 in VASP. The learned potential PET-MAD ranked its faces and endings, and with D3 chose the arrangement, and but for magnetic metals and some other magnets set the film's thinning and inner displacements and each slab's far face, which DFT holds as they are. r²SCAN+rVV10 in our DFT code (PAW, 480 eV, dipole correction) relaxed up to 6 Å on each side of the interface, and the same atoms of each slab alone, for up to three pairs of endings. The values are those of the pair with the highest work of separation less the cost of its two cuts, which is the potential's less what the bare slabs gain in DFT. Band edges are those of the unstrained bulk crystals in HSE06, plus any spin–orbit shift from r²SCAN in VASP, lined up by the atoms' potentials in each slab's middle, and followed to the interface along any field there.", "check_against_measurements": {"summary": "The barriers were compared with published measurements on 249 pairs, whatever face was measured and with a pair's two barriers related by its measured gap, and were 0.45 eV off for electrons and 0.53 for holes (root mean square), with the largest misses on wide gaps. Their differences between two substrates under one metal beat predicting none, though for electrons only narrowly without the gaps of over 5 eV, but those between two metals on one substrate didn't: they were 0.44 eV off against 0.38, though 70% of those measured at 0.2 eV or more had the right sign. The works were compared with those of 62 pairs, mostly from liquid drops on ceramics or glass and then raised by 28% (the median by which the solid metals' calculated surface energies exceed their liquids' measured surface tensions), and were 0.76 J/m² too high on average, most of all on nitrides, SiC and diamond, and their differences were worse than predicting none (1.04 against 0.54 J/m²). The dipole is unchecked. Where two metals' barriers were calculated to differ by 0.65 eV or more, the measured difference was typically a third of that, so a ranking of metals is the calculation's, and may not hold in real contacts. The 25 electron barriers that were calculated at 0.6 eV or less, with 1.5 eV or more for holes, were 0.5 eV too low on average. About a fifth of the library was added after this comparison: most of its magnets, ordered alloys and semimetals, every crystal of over 24 atoms, and those with Pr, Nd or a noble gas. Eleven electron barriers with those metals, seven of them Cr's, were then 0.77 eV off, or 0.43 without Cr on BN, which was 2.2 eV too low. Three more were stopped unfinished.", "properties": {"electron barrier": {"bar": "missed, with an error in a change of substrate of 0.63 eV, against a bar of 0.40 and 1.31 for predicting no change", "least_change_taken_as_resolved": "0.65 eV"}, "hole barrier": {"bar": "missed, with an error in a change of substrate of 0.80 eV, against a bar of 0.40 and 1.71 for predicting no change", "least_change_taken_as_resolved": "0.8 eV"}}, "failed": {"a barrier's change between two metals on one substrate": "an error of 0.44 eV, against a bar of 0.40 and 0.38 for predicting no change", "work of separation": "an error in a change of 1.04 J/m², against a bar of 0.45 and 0.54 for predicting no change"}}, "known_limit": "Against measurements of liquid metals on crystals with a gap, this method's works of separation did worse than predicting no change. They are those of ideal, clean faces, and can be many times the measured ones, above all on diamond, SiC and nitrides. Our DFT code often warns that a k-mesh, which is shifted off Γ, lacks the crystal's symmetry. For 107 bulk crystals with that warning, the HSE06 gaps were within 0.1 eV of VASP's. Its effect on the slabs is untested.", "warnings": ["The 4f electrons of Pr are held in the core, as for a trivalent atom, by pslibrary's PAW files with an added f projector that was set by agreement with VASP.", "Only those faces of Y₂SiO₅ that have small cells were tried, so it may have one of lower energy.", "Nothing tests how far the two crystals would react in time, or whether this interface could be grown. Other faces, endings or oxygen contents can give very different values."], "caution": "Some of these results are doubtful; see the notes after them.", "substrate": {"formula": "Y2SiO5", "space_group": "C2/c", "lattice_lengths_A": [14.412, 6.704, 10.377], "face": "(20-1)", "cells_in_the_ending": 1, "outer_planes_before_relaxing": "O, YO at 1.0 Å, YSiO₂ at 1.5 Å, O at 1.6 Å", "on_the_relaxed_bare_face": "each element's outermost atom lies at a depth of 0.0 Å for O, 0.9 Å for Y and 1.1 Å for Si", "hse06_gap_eV": 6.56, "r2scan_rvv10_gap_without_spin_orbit_coupling_eV": 5.42, "spin_orbit_coupling_included": true, "bare_ionisation_energy_eV": 7.45, "bare_electron_affinity_eV": 0.89}, "film": {"formula": "PrHg", "space_group": "Pm-3m", "lattice_lengths_A": [3.825, 3.825, 3.825], "face": "(110)", "cells_in_the_ending": 1, "outer_planes_before_relaxing": "PrHg, PrHg at 2.7 Å", "on_the_relaxed_bare_face": "each element's outermost atom lies at a depth of 0.0 Å for Pr and 0.2 Å for Hg", "note": "The lattice lengths are the unstrained crystal's, and the bare levels the strained film's.", "bare_work_function_eV": 3.35}, "fit": "6 cells of PrHg(110) on 2 of Y₂SiO₅(20-1), with [1-11] along [010], in 119.8 Å² and 252 atoms; the film is strained by +1.2% and −4.6% in the plane and +2.4% along its normal", "values": {"electron_barrier_eV": 1.62, "hole_barrier_eV": 4.94, "work_of_separation_J_per_m2": 1.57, "shortest_distance_across_A": 2.35, "interface_dipole_eV": 0.84}, "standard_errors": {}, "definitions": {"electron_barrier_eV": "The substrate's conduction edge less the Fermi level.", "hole_barrier_eV": "The Fermi level less the substrate's valence edge.", "work_of_separation_J_per_m2": "The energy to part the interface into two relaxed slabs, with the film still strained.", "shortest_distance_across_A": "The shortest distance between an atom of the substrate and one of the film.", "interface_dipole_eV": "How far joining raises the film's levels against the substrate's, from where a common vacuum level puts them."}, "search": ["the learned potential PET-MAD, with D3's dispersion, relaxed 32 placings, and has a work of separation of 1.67 J/m² for this one", "Y₂SiO₅ ends, before relaxing and in one cell of its face, in O, YO at 1.0 Å, YSiO₂ at 1.5 Å, O at 1.6 Å", "PrHg ends, before relaxing and in one cell of its face, in PrHg, PrHg at 2.7 Å", "the potential has no spin, and was given La in place of Pr"], "other_endings": [], "bonding": "shortest distance across 2.35 Å (Pr–O, the film's atom first); contacts within 1.17 times their covalent radii and 0.7 Å of both atoms' shortest: Pr–O 10.0 per nm² at 2.35–2.86 Å, Hg–Y 6.7 per nm² at 3.00–3.65 Å, Pr–Si 0.8 per nm² at 3.15 Å", "structure": {"cell_A": [[6.704, 0.0, 0.0], [0.0, 17.875, 0.0], [0.0, 0.0, 48.0]], "symbols": "O O Y O Si Y O O O O Y Si O Y O O O O Y O Si Y O O O O Y Si O Y O O O O Y O Si Y O O O O Y Si O Y O O O O Y O Si Y O O O O Y Si O Y O O O O Y O Si Y O O O O Y Si O Y O O O O Y O Si Y O O O O Y Si O Y O O O O Y O Si Y O O O O Y Si O Y O O O O Y O Si Y O O O O Y Si O Y O O O O Y O Si Y O O O O Y Si O Y O O O O Y O Si Y O O O O Y Si O Y O O O O Y O Si Y O O O O Y Si O Y O O O O Y O Si Y O O O O Y Si O Y O O Pr Hg Pr Hg Pr Hg Pr Hg Pr Hg Pr Hg Pr Hg Pr Hg Pr Hg Pr Hg Pr Hg Pr Hg Pr Hg Pr Hg Pr Hg Pr Hg Pr Hg Pr Hg Pr Hg Pr Hg Pr Hg Pr Hg Pr Hg Pr Hg Pr Hg Pr Hg Pr Hg Pr Hg Pr Hg Pr Hg", "substrate_atoms": 192, "positions_from_the_learned_potential_A": [[3.13, 0.92, 7.01], [0.35, 5.81, 7.56], [4.96, 5.24, 7.94], [4.93, 7.51, 7.96], [2.76, 1.95, 8.16], [0.36, 7.99, 8.13], [2.53, 8.72, 8.38], [3.58, 3.39, 8.04], [3.18, 6.13, 8.98], [3.43, 1.19, 9.49], [5.62, 1.94, 9.02], [3.66, 7.71, 8.95], [1.22, 2.35, 8.63], [1.45, 4.76, 9.11], [5.94, 4.15, 9.49], [0.81, 6.86, 10.11], [4.19, 8.21, 10.4], [6.09, 1.83, 11.06], [1.71, 1.26, 11.2], [1.45, 3.86, 11.38], [0.59, 7.22, 11.66], [5.89, 4.04, 11.73], [3.84, 4.97, 11.83], [6.63, 8.68, 11.94], [3.36, 2.42, 12.29], [6.27, 6.15, 12.32], [4.2, 7.12, 12.4], [2.74, 3.92, 12.42], [1.94, 7.29, 12.61], [5.06, 0.92, 12.81], [0.65, 0.38, 13.01], [5.72, 2.97, 13.68], [2.37, 4.36, 13.93], [4.0, 6.96, 14.59], [1.71, 6.41, 14.8], [5.29, 0.04, 14.99], [6.09, 3.41, 15.19], [0.85, 0.22, 15.2], [2.91, 1.18, 15.29], [0.01, 4.91, 15.32], [6.7, 7.56, 15.82], [0.44, 2.36, 15.86], [2.5, 3.32, 15.94], [3.96, 0.13, 15.96], [4.77, 3.5, 16.15], [4.99, 6.06, 16.35], [2.7, 5.52, 16.55], [4.33, 8.11, 17.22], [4.33, 0.57, 17.47], [2.7, 3.16, 18.13], [4.99, 2.62, 18.34], [4.77, 5.18, 18.53], [3.96, 8.55, 18.73], [2.5, 5.36, 18.74], [0.44, 6.33, 18.83], [6.7, 1.12, 18.86], [0.01, 3.77, 19.36], [2.91, 7.5, 19.39], [0.85, 8.47, 19.48], [6.09, 5.27, 19.5], [5.29, 8.64, 19.69], [1.71, 2.27, 19.88], [4.0, 1.73, 20.09], [2.37, 4.32, 20.76], [5.72, 5.71, 21.01], [0.65, 8.31, 21.67], [5.06, 7.76, 21.88], [1.94, 1.39, 22.07], [2.76, 4.73, 22.25], [4.23, 1.57, 22.24], [6.29, 2.53, 22.47], [3.37, 6.24, 22.42], [3.29, 8.94, 22.81], [3.84, 3.7, 22.9], [5.88, 4.67, 22.98], [0.63, 1.44, 23.07], [1.45, 4.76, 23.24], [1.68, 7.42, 23.38], [6.11, 6.84, 23.64], [4.31, 0.5, 24.29], [0.98, 1.77, 24.62], [6.1, 4.54, 25.25], [1.6, 3.9, 25.39], [1.49, 6.38, 25.56], [3.89, 1.11, 25.71], [5.87, 6.72, 25.78], [3.81, 7.68, 25.44], [3.44, 2.67, 25.72], [3.68, 5.41, 26.76], [6.16, 8.96, 26.5], [0.63, 0.66, 26.68], [2.84, 6.76, 26.38], [5.17, 1.23, 26.75], [5.17, 3.54, 26.95], [0.7, 2.86, 27.17], [2.62, 7.68, 27.69], [6.48, 9.86, 7.01], [3.7, 14.74, 7.56], [1.61, 14.17, 7.94], [1.58, 16.45, 7.96], [6.11, 10.89, 8.16], [3.71, 16.93, 8.13], [5.88, 17.66, 8.38], [0.23, 12.32, 8.04], [6.53, 15.07, 8.98], [0.08, 10.12, 9.49], [2.27, 10.87, 9.02], [0.31, 16.64, 8.95], [4.58, 11.28, 8.63], [4.8, 13.7, 9.11], [2.59, 13.08, 9.49], [4.16, 15.8, 10.11], [0.84, 17.15, 10.4], [2.74, 10.77, 11.06], [5.07, 10.2, 11.2], [4.8, 12.8, 11.38], [3.94, 16.16, 11.66], [2.54, 12.97, 11.73], [0.49, 13.9, 11.83], [3.28, 17.62, 11.94], [0.01, 11.36, 12.29], [2.91, 15.09, 12.32], [0.85, 16.05, 12.4], [6.09, 12.86, 12.42], [5.29, 16.23, 12.61], [1.71, 9.86, 12.81], [4.0, 9.31, 13.01], [2.37, 11.91, 13.68], [5.72, 13.3, 13.93], [0.65, 15.89, 14.59], [5.06, 15.35, 14.8], [1.94, 8.98, 14.99], [2.74, 12.34, 15.19], [4.2, 9.15, 15.2], [6.27, 10.12, 15.29], [3.36, 13.85, 15.32], [3.34, 16.5, 15.82], [3.79, 11.29, 15.86], [5.86, 12.26, 15.94], [0.61, 9.07, 15.96], [1.41, 12.44, 16.15], [1.64, 15.0, 16.35], [6.06, 14.46, 16.55], [0.98, 17.05, 17.22], [0.98, 9.51, 17.47], [6.06, 12.1, 18.13], [1.64, 11.56, 18.34], [1.41, 14.12, 18.53], [0.61, 17.49, 18.73], [5.86, 14.3, 18.74], [3.79, 15.26, 18.83], [3.34, 10.05, 18.86], [3.36, 12.71, 19.36], [6.27, 16.44, 19.39], [4.2, 17.4, 19.48], [2.74, 14.21, 19.5], [1.94, 17.58, 19.69], [5.06, 11.21, 19.88], [0.65, 10.66, 20.09], [5.72, 13.26, 20.76], [2.37, 14.65, 21.01], [4.0, 17.24, 21.67], [1.71, 16.7, 21.88], [5.29, 10.33, 22.07], [6.1, 13.65, 22.27], [0.88, 10.49, 22.24], [2.94, 11.49, 22.44], [0.03, 15.15, 22.43], [6.68, 17.85, 22.85], [0.47, 12.62, 22.91], [2.49, 13.62, 22.98], [3.97, 10.4, 23.06], [4.78, 13.7, 23.26], [5.03, 16.34, 23.34], [2.76, 15.81, 23.62], [0.92, 9.42, 24.31], [4.27, 10.75, 24.62], [2.65, 13.54, 25.27], [4.88, 12.86, 25.46], [4.81, 15.41, 25.49], [0.48, 10.0, 25.73], [2.61, 15.73, 25.76], [0.51, 16.49, 25.55], [6.66, 11.54, 25.74], [6.61, 14.15, 26.83], [2.86, 0.09, 26.47], [3.93, 9.66, 26.69], [6.13, 15.65, 26.4], [1.74, 10.16, 26.78], [1.63, 12.52, 26.91], [3.87, 11.87, 27.19], [5.88, 16.61, 27.68], [1.22, 0.28, 40.99], [4.58, 0.28, 40.68], [3.45, 16.67, 37.92], [2.35, 1.78, 38.28], [1.21, 0.29, 35.19], [4.56, 0.29, 35.19], [3.24, 16.53, 32.17], [2.63, 1.82, 32.28], [4.22, 0.16, 28.84], [1.16, 0.05, 29.99], [3.46, 3.26, 40.99], [0.11, 3.26, 40.68], [5.68, 1.77, 37.92], [4.58, 4.76, 38.28], [3.44, 3.27, 35.19], [0.09, 3.27, 35.19], [5.97, 1.63, 32.39], [4.36, 4.84, 32.47], [1.55, 3.04, 29.33], [4.86, 3.24, 29.96], [1.22, 9.22, 40.99], [4.58, 9.22, 40.68], [3.45, 7.73, 37.92], [2.35, 10.71, 38.28], [1.21, 9.23, 35.19], [4.56, 9.23, 35.19], [2.88, 7.78, 32.49], [2.69, 10.81, 32.14], [0.8, 8.92, 28.85], [4.41, 9.24, 29.97], [5.69, 6.24, 40.99], [2.34, 6.24, 40.68], [1.22, 4.75, 37.92], [0.11, 7.74, 38.28], [5.68, 6.25, 35.19], [2.32, 6.25, 35.19], [1.01, 4.81, 32.25], [6.17, 7.48, 31.77], [3.78, 6.23, 29.36], [0.13, 5.84, 29.07], [3.46, 12.2, 40.99], [0.11, 12.2, 40.68], [5.68, 10.71, 37.92], [4.58, 13.69, 38.28], [3.44, 12.2, 35.19], [0.09, 12.2, 35.19], [6.05, 10.54, 32.5], [5.01, 13.67, 32.31], [4.11, 12.21, 29.49], [0.73, 11.99, 29.91], [5.69, 15.18, 40.99], [2.34, 15.18, 40.68], [1.22, 13.69, 37.92], [0.11, 16.67, 38.28], [5.68, 15.18, 35.19], [2.32, 15.18, 35.19], [1.65, 13.72, 32.49], [6.55, 16.47, 32.38], [6.53, 15.07, 29.46], [2.91, 15.1, 29.1]], "relaxed_positions_A": [[3.13, 0.92, 7.01], [0.35, 5.81, 7.56], [4.96, 5.24, 7.94], [4.93, 7.51, 7.96], [2.76, 1.95, 8.16], [0.36, 7.99, 8.13], [2.53, 8.72, 8.38], [3.58, 3.39, 8.04], [3.18, 6.13, 8.98], [3.43, 1.19, 9.49], [5.62, 1.94, 9.02], [3.66, 7.71, 8.95], [1.22, 2.35, 8.63], [1.45, 4.76, 9.11], [5.94, 4.15, 9.49], [0.81, 6.86, 10.11], [4.19, 8.21, 10.4], [6.09, 1.83, 11.06], [1.71, 1.26, 11.2], [1.45, 3.86, 11.38], [0.59, 7.22, 11.66], [5.89, 4.04, 11.73], [3.84, 4.97, 11.83], [6.63, 8.68, 11.94], [3.36, 2.42, 12.29], [6.27, 6.15, 12.32], [4.2, 7.12, 12.4], [2.74, 3.92, 12.42], [1.94, 7.29, 12.61], [5.06, 0.92, 12.81], [0.65, 0.38, 13.01], [5.72, 2.97, 13.68], [2.37, 4.36, 13.93], [4.0, 6.96, 14.59], [1.71, 6.41, 14.8], [5.29, 0.04, 14.99], [6.09, 3.41, 15.19], [0.85, 0.22, 15.2], [2.91, 1.18, 15.29], [0.01, 4.91, 15.32], [6.7, 7.56, 15.82], [0.44, 2.36, 15.86], [2.5, 3.32, 15.94], [3.96, 0.13, 15.96], [4.77, 3.5, 16.15], [4.99, 6.06, 16.35], [2.7, 5.52, 16.55], [4.33, 8.11, 17.22], [4.33, 0.57, 17.47], [2.7, 3.16, 18.13], [4.99, 2.62, 18.34], [4.77, 5.18, 18.53], [3.96, 8.55, 18.73], [2.5, 5.36, 18.74], [0.44, 6.33, 18.83], [6.7, 1.12, 18.86], [0.01, 3.77, 19.36], [2.91, 7.5, 19.39], [0.85, 8.47, 19.48], [6.09, 5.27, 19.5], [5.29, 8.64, 19.69], [1.71, 2.27, 19.88], [4.0, 1.73, 20.09], [2.37, 4.32, 20.76], [5.72, 5.71, 21.01], [0.65, 8.31, 21.67], [5.06, 7.76, 21.88], [1.94, 1.39, 22.07], [2.76, 4.74, 22.26], [4.23, 1.56, 22.26], [6.29, 2.54, 22.41], [3.36, 6.25, 22.39], [3.28, 8.96, 22.77], [3.86, 3.71, 22.87], [5.9, 4.67, 23.0], [0.62, 1.46, 23.06], [1.46, 4.77, 23.26], [1.69, 7.43, 23.41], [6.1, 6.85, 23.62], [4.29, 0.5, 24.27], [0.94, 1.8, 24.61], [6.08, 4.54, 25.24], [1.59, 3.91, 25.45], [1.44, 6.41, 25.56], [3.86, 1.1, 25.7], [5.83, 6.72, 25.76], [3.74, 7.7, 25.39], [3.41, 2.65, 25.7], [3.63, 5.41, 26.69], [6.14, 8.92, 26.46], [0.6, 0.66, 26.68], [2.8, 6.78, 26.35], [5.14, 1.21, 26.73], [5.15, 3.53, 26.95], [0.66, 2.84, 27.15], [2.6, 7.66, 27.7], [6.48, 9.86, 7.01], [3.7, 14.74, 7.56], [1.61, 14.17, 7.94], [1.58, 16.45, 7.96], [6.11, 10.89, 8.16], [3.71, 16.93, 8.13], [5.88, 17.66, 8.38], [0.23, 12.32, 8.04], [6.53, 15.07, 8.98], [0.08, 10.12, 9.49], [2.27, 10.87, 9.02], [0.31, 16.64, 8.95], [4.58, 11.28, 8.63], [4.8, 13.7, 9.11], [2.59, 13.08, 9.49], [4.16, 15.8, 10.11], [0.84, 17.15, 10.4], [2.74, 10.77, 11.06], [5.07, 10.2, 11.2], [4.8, 12.8, 11.38], [3.94, 16.16, 11.66], [2.54, 12.97, 11.73], [0.49, 13.9, 11.83], [3.28, 17.62, 11.94], [0.01, 11.36, 12.29], [2.91, 15.09, 12.32], [0.85, 16.05, 12.4], [6.09, 12.86, 12.42], [5.29, 16.23, 12.61], [1.71, 9.86, 12.81], [4.0, 9.31, 13.01], [2.37, 11.91, 13.68], [5.72, 13.3, 13.93], [0.65, 15.89, 14.59], [5.06, 15.35, 14.8], [1.94, 8.98, 14.99], [2.74, 12.34, 15.19], [4.2, 9.15, 15.2], [6.27, 10.12, 15.29], [3.36, 13.85, 15.32], [3.34, 16.5, 15.82], [3.79, 11.29, 15.86], [5.86, 12.26, 15.94], [0.61, 9.07, 15.96], [1.41, 12.44, 16.15], [1.64, 15.0, 16.35], [6.06, 14.46, 16.55], [0.98, 17.05, 17.22], [0.98, 9.51, 17.47], [6.06, 12.1, 18.13], [1.64, 11.56, 18.34], [1.41, 14.12, 18.53], [0.61, 17.49, 18.73], [5.86, 14.3, 18.74], [3.79, 15.26, 18.83], [3.34, 10.05, 18.86], [3.36, 12.71, 19.36], [6.27, 16.44, 19.39], [4.2, 17.4, 19.48], [2.74, 14.21, 19.5], [1.94, 17.58, 19.69], [5.06, 11.21, 19.88], [0.65, 10.66, 20.09], [5.72, 13.26, 20.76], [2.37, 14.65, 21.01], [4.0, 17.24, 21.67], [1.71, 16.7, 21.88], [5.29, 10.33, 22.07], [6.1, 13.66, 22.28], [0.89, 10.49, 22.26], [2.94, 11.51, 22.38], [0.02, 15.16, 22.4], [6.66, 17.86, 22.82], [0.48, 12.62, 22.89], [2.5, 13.62, 23.01], [3.96, 10.42, 23.04], [4.78, 13.72, 23.27], [5.03, 16.35, 23.37], [2.74, 15.81, 23.6], [0.92, 9.43, 24.29], [4.22, 10.78, 24.6], [2.6, 13.54, 25.27], [4.84, 12.87, 25.52], [4.74, 15.44, 25.5], [0.46, 9.98, 25.73], [2.54, 15.72, 25.76], [0.45, 16.5, 25.47], [6.62, 11.52, 25.73], [6.58, 14.17, 26.75], [2.82, 0.07, 26.45], [3.92, 9.68, 26.69], [6.08, 15.67, 26.38], [1.72, 10.13, 26.77], [1.58, 12.51, 26.93], [3.8, 11.87, 27.18], [5.88, 16.62, 27.67], [1.23, 0.22, 40.87], [4.59, 0.22, 40.55], [3.46, 16.6, 37.8], [2.36, 1.72, 38.15], [1.22, 0.23, 35.07], [4.57, 0.23, 35.07], [3.35, 16.51, 32.15], [2.66, 1.76, 32.17], [4.18, 0.15, 28.83], [1.13, -0.02, 29.99], [3.47, 3.2, 40.87], [0.12, 3.2, 40.55], [5.69, 1.71, 37.8], [4.59, 4.7, 38.15], [3.45, 3.21, 35.07], [0.1, 3.21, 35.07], [5.96, 1.56, 32.28], [4.43, 4.82, 32.36], [1.48, 2.98, 29.35], [4.76, 3.17, 29.9], [1.23, 9.16, 40.87], [4.59, 9.16, 40.55], [3.46, 7.67, 37.8], [2.36, 10.65, 38.15], [1.22, 9.17, 35.07], [4.57, 9.17, 35.07], [3.18, 7.77, 32.46], [2.39, 10.64, 31.82], [0.81, 8.91, 28.86], [4.46, 9.22, 29.87], [5.7, 6.18, 40.87], [2.35, 6.18, 40.55], [1.22, 4.69, 37.8], [0.12, 7.67, 38.15], [5.69, 6.19, 35.07], [2.33, 6.19, 35.07], [1.06, 4.86, 32.2], [6.37, 7.59, 31.69], [3.72, 6.16, 29.3], [0.11, 5.8, 29.06], [3.47, 12.14, 40.87], [0.12, 12.14, 40.55], [5.69, 10.65, 37.8], [4.59, 13.63, 38.15], [3.45, 12.14, 35.07], [0.1, 12.14, 35.07], [5.85, 10.62, 32.44], [5.04, 13.7, 32.24], [4.02, 12.21, 29.51], [0.53, 12.0, 29.85], [5.7, 15.12, 40.87], [2.35, 15.12, 40.55], [1.22, 13.63, 37.8], [0.12, 16.61, 38.15], [5.69, 15.12, 35.07], [2.33, 15.12, 35.07], [1.62, 13.6, 32.42], [6.65, 16.41, 32.39], [6.48, 15.08, 29.46], [2.89, 15.08, 29.15]], "largest_force_eV_per_A": 0.078}, "notes_on_the_results": {"warnings": ["The joined cell has rearranged, moving an atom of Pr in PrHg by 3.8 Å, and another search could end elsewhere.", "In the joined cell, through much of the slab of PrHg, some distances between neighbours have changed by about 0.3 Å beyond any strain, so it may no longer have the structure that is named."]}, "run_times": ["structure search with the learned potential PET-MAD and D3 (252 atoms): 914 s on 16 vCPUs (AMD EPYC).", "r²SCAN+rVV10 potentials and edges of a bulk crystal in our DFT code (32 atoms): 22 s on 16 vCPUs (Intel Xeon).", "HSE06 band edges of a bulk crystal in our DFT code (32 atoms): 7 s on 60 vCPUs (AMD EPYC).", "r²SCAN+rVV10 relaxation of a slab in our DFT code (252 atoms): 1,026 s on 60 vCPUs (Intel Xeon).", "r²SCAN+rVV10 single point of a slab in our DFT code (252 atoms): 300 s on 60 vCPUs (AMD EPYC).", "r²SCAN+rVV10 relaxation of a slab in our DFT code, 2 runs (60 to 192 atoms): 200 to 910 s each on 16 vCPUs (Intel Xeon).", "r²SCAN+rVV10 single point of a slab in our DFT code, 2 runs (60 to 192 atoms): 177 to 530 s each on 16 vCPUs (Intel Xeon)."]}